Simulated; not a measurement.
{"formula": "SbB2O4F", "space_group": "P3_2", "property": "effective masses", "method": {"name": "r²SCAN without spin–orbit coupling or phonons, as the bare bands' conductivity masses, averaged over each edge's carriers at 300 K", "program": "The DFT code and BoltzTraP2 26.3.1", "known_error": "In our tests against HSE06 with spin–orbit coupling, r²SCAN's mean masses were 8% off for the electrons of 12 semiconductors and 13% off for the holes of nine, which were mostly too light."}, "notes": ["A carrier's mass is the harmonic mean over directions.", "The distance to the next band is the least at one k-point, among the states within 0.1 eV of the edge.", "Spin–orbit coupling on its heavy atoms can change the masses markedly.", "Coordinates of k are in the reciprocal axes of the conventional cell.", "The remaining notes are on the crystal's structure and ground state.", "The gap in r²SCAN is typically 20 to 30% too narrow, by our tests.", "With spin–orbit coupling a gap in r²SCAN is usually too narrow, so it needn't be nearer the real one than the gap without."], "structure": {"cell": {"a": 6.771, "c": 6.382}, "sites": [["Sb", "3a", 0.0338, 0.2754, 0], ["B", "3a", 0.0331, 0.3039, 0.4401], ["B", "3a", 0.5434, 0.3077, 0.993], ["O", "3a", 0.0711, 0.9003, 0.6349], ["O", "3a", 0.3132, 0.1435, 0.9247], ["O", "3a", 0.4546, 0.0521, 0.6129], ["O", "3a", 0.5547, 0.2884, 0.2202], ["F", "3a", 0.2252, 0.4737, 0.5441]], "relaxed_in": "r²SCAN", "starting_structure": "a guess, made by putting other elements into another crystal's structure, and relaxing or resizing it with learned potentials"}, "values": {"electron_mass_mₑ": 2.7, "electron_masses_by_direction_mₑ": {"in the ab plane": 3.2, "along c": 2.1}, "electron_density_of_states_mass_mₑ": 6.9, "effective_density_of_conduction_states_at_300_K_per_cm3": 4.6e+20, "conduction_bottom_at": "near k = (0.41, −0.3, 0.33)", "distance_to_the_next_conduction_band_eV": 0.17, "hole_mass_mₑ": 2.3, "hole_masses_by_direction_mₑ": {"in the ab plane": 2.4, "along c": 2.2}, "hole_density_of_states_mass_mₑ": 4.3, "effective_density_of_valence_states_at_300_K_per_cm3": 2.3e+20, "valence_top_at": "L", "distance_to_the_next_valence_band_eV": 0.07}, "ground_state": {"method": "r²SCAN", "program": "dft", "energy_above_hull_meV_per_atom": 8, "magnetic_order": "none"}, "run_times": {"this_property": ["r²SCAN single point with band energies, 5 runs (24 atoms, 4×4×4 k-mesh): from 11 s (bands at 44 k-points) to 30 s (bands at 260 k-points) on 16 vCPUs (AMD EPYC), summing to 2.1 min.", "r²SCAN single point with band energies (24 atoms, 4×4×4 k-mesh, bands at 1 k-point): 13 s on 4 vCPUs (AMD EPYC).", "BoltzTraP2, band interpolation and Boltzmann transport (24 atoms, 6 bands, 542 irreducible k-points): 5 s on 4 vCPUs (AMD EPYC).", "Together these used 35 vCPU-minutes."]}}